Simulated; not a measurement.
{"material": "I4/mmm CaO₂(001) on Pnma Ca₂SiO₄(100)", "family": "junctions of semiconductors and insulators", "design": {"substrate": "Ca2SiO4", "film": "CaO2", "fit": 1}, "method": "One abrupt interface between two stoichiometric slabs in vacuum, at 0 K, with the film strained to the substrate. Indices are on the axes of each space group's standard setting. Each crystal was relaxed beforehand in r²SCAN+rVV10 in VASP. The learned potential PET-MAD ranked its faces and endings, and with D3 chose the arrangement, and but for magnetic metals and some other magnets set the film's thinning and inner displacements and each slab's far face, which DFT holds as they are. r²SCAN+rVV10 in our DFT code (PAW, 480 eV, dipole correction) relaxed up to 6 Å on each side of the interface, and the same atoms of each slab alone, for up to three pairs of endings. The values are those of the pair with the highest work of separation less the cost of its two cuts, which is the potential's less what the bare slabs gain in DFT. Band edges are those of the unstrained bulk crystals in HSE06, plus any spin–orbit shift, lined up by the atoms' potentials in each slab's middle, and followed to the interface along any field there.", "check_against_measurements": {"summary": "The valence offsets were compared with published measurements on 103 pairs, whatever face was measured, and the conduction offsets on 40, many of them derived from measured gaps. They were 0.91 and 0.93 eV off (root mean square). Half of the valence offsets were within 0.38 eV, but 19 missed by over 1 eV, and the worst by 3.9 eV. Sorted afterwards, those with a face that is said to be made neutral by a partly filled plane, or with a warning of a field, did no better than predicting no change, and those with a gap of over 6 eV were about 1.2 eV off. The work and the dipole are unchecked. About a fifth of the library was added after this comparison: most of its magnets, ordered alloys and semimetals, every crystal of over 24 atoms, and those with Pr, Nd or a noble gas.", "properties": {"valence offset": {"bar": "missed, with a mean error in a change of 0.92 eV, against a bar of 0.35 and 1.76 for predicting no change", "least_change_taken_as_resolved": "0.95 eV"}, "conduction offset": {"bar": "missed, with a mean error in a change of 0.70 eV, against a bar of 0.35 and 1.42 for predicting no change", "least_change_taken_as_resolved": "0.95 eV"}}}, "known_limit": "Our DFT code often warns that a k-mesh, which is shifted off Γ, lacks the crystal's symmetry. For 107 bulk crystals with that warning, the HSE06 gaps were within 0.1 eV of VASP's. Its effect on the slabs is untested.", "warnings": ["Only those faces of Ca₂SiO₄ that have small cells were tried, so it may have one of lower energy.", "Nothing tests how far the two crystals would react in time, or whether this interface could be grown. Other faces, endings or oxygen contents can give very different values."], "caution": "Some of these results are doubtful; see the notes after them.", "substrate": {"formula": "Ca2SiO4", "space_group": "Pnma", "lattice_lengths_A": [11.174, 6.745, 5.072], "face": "(100)", "cells_in_the_ending": 1, "outer_planes_before_relaxing": "Ca, O₂ at 0.6 Å, SiO at 1.4 Å, O at 2.0 Å", "on_the_relaxed_bare_face": "each element's outermost atom lies at a depth of 0.0 Å for Ca, 0.3 Å for O and 1.0 Å for Si", "hse06_gap_eV": 5.93, "r2scan_rvv10_gap_without_spin_orbit_coupling_eV": 4.7, "spin_orbit_coupling_included": false, "bare_ionisation_energy_eV": 5.47, "bare_electron_affinity_eV": -0.46}, "film": {"formula": "CaO2", "space_group": "I4/mmm", "lattice_lengths_A": [3.273, 3.273, 6.634], "face": "(001)", "cells_in_the_ending": 1, "outer_planes_before_relaxing": "O, Ca at 0.8 Å, O at 1.5 Å", "on_the_relaxed_bare_face": "each element's outermost atom lies at a depth of 0.0 Å for O and 0.7 Å for Ca", "note": "The lattice lengths are the unstrained crystal's, and the bare levels the strained film's.", "hse06_gap_eV": 5.02, "r2scan_rvv10_gap_without_spin_orbit_coupling_eV": 3.51, "spin_orbit_coupling_included": false, "bare_ionisation_energy_eV": 6.57, "bare_electron_affinity_eV": 1.55}, "fit": "6 cells of CaO₂(001) on 2 of Ca₂SiO₄(100), with [100] along [010], in 68.4 Å² and 220 atoms; the film is strained by +3.3% and +3.0% in the plane and −2.7% along its normal", "values": {"valence_offset_eV": 0.42, "conduction_offset_eV": -0.49, "work_of_separation_J_per_m2": 0.77, "shortest_distance_across_A": 2.23, "interface_dipole_eV": 1.52, "alignment": "straddling (type I), with the lower conduction edge in CaO₂ and the higher valence edge in CaO₂"}, "standard_errors": {}, "definitions": {"valence_offset_eV": "The film's valence edge less the substrate's.", "conduction_offset_eV": "The film's conduction edge less the substrate's.", "work_of_separation_J_per_m2": "The energy to part the interface into two relaxed slabs, with the film still strained.", "shortest_distance_across_A": "The shortest distance between an atom of the substrate and one of the film.", "interface_dipole_eV": "How far joining raises the film's levels against the substrate's, from where a common vacuum level puts them."}, "search": ["the learned potential PET-MAD, with D3's dispersion, relaxed 32 placings, and has a work of separation of 0.77 J/m² for this one", "Ca₂SiO₄ ends, before relaxing and in one cell of its face, in Ca, O₂ at 0.6 Å, SiO at 1.4 Å, O at 2.0 Å", "CaO₂ ends, before relaxing and in one cell of its face, in O, Ca at 0.8 Å, O at 1.5 Å"], "other_endings": [], "bonding": "shortest distance across 2.23 Å (O–Ca, the film's atom first); contacts within 1.17 times their covalent radii and 0.7 Å of both atoms' shortest: O–Ca 5.8 per nm² at 2.23–2.79 Å, Ca–O 5.8 per nm² at 2.35–2.57 Å", "structure": {"cell_A": [[0.0, 6.745, 0.0], [-10.145, 0.0, 0.0], [0.0, 0.0, 53.76]], "symbols": "Ca O O Si O O Ca Ca O O Si O O Ca Ca O O Si O O Ca Ca O O Si O O Ca Ca O O Si O O Ca Ca O O Si O O Ca Ca O O Si O O Ca Ca O O Si O O Ca Ca O O Si O O Ca Ca O O Si O O Ca Ca O O Si O O Ca Ca O O Si O O Ca Ca O O Si O O Ca Ca O O Si O O Ca Ca O O Si O O Ca Ca O O Si O O Ca O Ca O O Ca O O Ca O O Ca O O Ca O O Ca O O Ca O O Ca O O Ca O O Ca O O Ca O O Ca O O Ca O O Ca O O Ca O O Ca O O Ca O O Ca O O Ca O O Ca O O Ca O O Ca O O Ca O O Ca O O Ca O O Ca O O Ca O O Ca O O Ca O O Ca O O Ca O O Ca O O Ca O O Ca O O Ca O O Ca O", "substrate_atoms": 112, "positions_from_the_learned_potential_A": [[-2.78, 5.06, 6.56], [-3.54, 0.31, 6.92], [-3.54, 3.06, 6.92], [-2.96, 1.69, 7.62], [-1.37, 1.69, 7.82], [-1.48, 5.06, 8.25], [-5.13, 3.32, 8.69], [-5.13, 0.05, 8.69], [-3.66, 1.69, 9.13], [-3.8, 5.06, 9.65], [-2.18, 5.06, 9.78], [-1.53, 6.36, 10.51], [-1.53, 3.75, 10.51], [-2.5, 1.69, 11.08], [-5.02, 5.06, 11.78], [-4.04, 0.37, 12.41], [-4.04, 3.0, 12.41], [-4.71, 1.69, 13.15], [-1.26, 1.69, 13.19], [-1.03, 5.06, 13.79], [-2.54, 3.37, 14.23], [-2.54, 0.0, 14.23], [-4.05, 1.69, 14.67], [-3.81, 5.06, 15.27], [-0.37, 5.06, 15.31], [-1.03, 6.37, 16.05], [-1.03, 3.74, 16.05], [-0.05, 1.69, 16.68], [-2.59, 5.06, 17.37], [-3.56, 0.37, 18.0], [-3.56, 3.0, 18.0], [-2.9, 1.69, 18.74], [-1.28, 1.69, 18.78], [-1.51, 5.06, 19.38], [-5.07, 3.37, 19.82], [-5.07, 0.0, 19.82], [-3.56, 1.69, 20.25], [-3.8, 5.06, 20.86], [-2.17, 5.06, 20.9], [-1.51, 6.37, 21.64], [-1.51, 3.74, 21.64], [-2.48, 1.69, 22.27], [-4.98, 5.06, 22.95], [-4.03, 0.38, 23.56], [-4.02, 3.01, 23.6], [-4.68, 1.69, 24.31], [-1.28, 1.7, 24.36], [-0.98, 4.99, 25.03], [-2.53, 3.39, 25.52], [-2.51, 6.71, 25.45], [-4.02, 1.67, 25.84], [-3.91, 5.07, 26.17], [-0.32, 5.1, 26.55], [-0.9, 6.5, 27.13], [-0.89, 3.79, 27.37], [-0.0, 1.71, 27.73], [-7.85, 5.06, 6.56], [-8.62, 0.31, 6.92], [-8.61, 3.06, 6.92], [-8.04, 1.69, 7.62], [-6.44, 1.69, 7.82], [-6.55, 5.06, 8.25], [-0.06, 3.32, 8.69], [-0.06, 0.05, 8.69], [-8.74, 1.69, 9.13], [-8.87, 5.06, 9.65], [-7.25, 5.06, 9.78], [-6.6, 6.36, 10.51], [-6.6, 3.75, 10.51], [-7.57, 1.69, 11.08], [-10.09, 5.06, 11.78], [-9.12, 0.37, 12.41], [-9.12, 3.0, 12.41], [-9.78, 1.69, 13.15], [-6.33, 1.69, 13.19], [-6.1, 5.06, 13.79], [-7.61, 3.37, 14.23], [-7.61, 0.0, 14.23], [-9.12, 1.69, 14.67], [-8.88, 5.06, 15.27], [-5.44, 5.06, 15.31], [-6.1, 6.37, 16.05], [-6.1, 3.74, 16.05], [-5.13, 1.69, 16.68], [-7.66, 5.06, 17.37], [-8.64, 0.37, 18.0], [-8.64, 3.0, 18.0], [-7.97, 1.69, 18.74], [-6.35, 1.69, 18.78], [-6.58, 5.06, 19.38], [0.0, 3.37, 19.82], [0.0, 0.0, 19.82], [-8.63, 1.69, 20.25], [-8.87, 5.06, 20.86], [-7.24, 5.06, 20.9], [-6.58, 6.37, 21.64], [-6.58, 3.74, 21.64], [-7.56, 1.69, 22.27], [-10.14, 5.05, 22.95], [-9.17, 0.38, 23.53], [-9.15, 2.99, 23.49], [-9.82, 1.7, 24.26], [-6.31, 1.69, 24.39], [-6.23, 5.08, 24.83], [-7.67, 3.41, 25.26], [-7.68, 6.73, 25.31], [-9.11, 1.72, 25.76], [-8.83, 5.05, 26.49], [-5.51, 5.07, 26.32], [-6.19, 6.37, 27.08], [-6.14, 3.74, 27.06], [-5.4, 1.67, 27.55], [-0.83, 4.1, 47.2], [-9.18, 5.86, 46.38], [-0.66, 4.24, 45.71], [-9.37, 5.85, 43.96], [-0.69, 4.17, 43.22], [-8.96, 5.87, 42.53], [-0.51, 4.19, 40.8], [-8.96, 5.87, 40.05], [-0.51, 4.19, 39.3], [-8.96, 5.87, 37.57], [-0.51, 4.19, 36.82], [-8.96, 5.87, 36.07], [-0.51, 4.19, 34.34], [-9.14, 5.75, 33.39], [-0.81, 4.26, 32.87], [-9.0, 6.1, 30.97], [-1.05, 4.13, 29.71], [-9.48, 5.88, 29.57], [-7.6, 4.1, 47.2], [-5.8, 5.86, 46.38], [-7.42, 4.24, 45.71], [-5.99, 5.85, 43.96], [-7.45, 4.17, 43.22], [-5.58, 5.87, 42.53], [-7.27, 4.19, 40.8], [-5.58, 5.87, 40.05], [-7.27, 4.19, 39.3], [-5.58, 5.87, 37.57], [-7.27, 4.19, 36.82], [-5.58, 5.87, 36.07], [-7.27, 4.19, 34.34], [-5.79, 5.73, 33.58], [-7.53, 4.06, 32.87], [-5.65, 6.02, 31.22], [-7.62, 4.76, 28.57], [-5.96, 5.96, 29.76], [-4.21, 4.1, 47.2], [-2.42, 5.86, 46.38], [-4.04, 4.24, 45.71], [-2.61, 5.85, 43.96], [-4.07, 4.17, 43.22], [-2.2, 5.87, 42.53], [-3.89, 4.19, 40.8], [-2.2, 5.87, 40.05], [-3.89, 4.19, 39.3], [-2.2, 5.87, 37.57], [-3.89, 4.19, 36.82], [-2.2, 5.87, 36.07], [-3.89, 4.19, 34.34], [-2.34, 5.89, 33.69], [-4.12, 3.86, 32.91], [-2.33, 5.71, 31.05], [-4.35, 4.21, 30.63], [-2.83, 5.61, 29.62], [-0.83, 0.73, 47.2], [-9.18, 2.49, 46.38], [-0.66, 0.87, 45.71], [-9.37, 2.48, 43.96], [-0.69, 0.8, 43.22], [-8.96, 2.5, 42.53], [-0.51, 0.81, 40.8], [-8.96, 2.5, 40.05], [-0.51, 0.81, 39.3], [-8.96, 2.5, 37.57], [-0.51, 0.81, 36.82], [-8.96, 2.5, 36.07], [-0.51, 0.81, 34.34], [-9.05, 2.51, 33.82], [-0.84, 0.92, 32.9], [-9.42, 2.36, 29.93], [-0.73, 0.65, 30.65], [-8.3, 2.46, 28.94], [-7.6, 0.73, 47.2], [-5.8, 2.49, 46.38], [-7.42, 0.87, 45.71], [-5.99, 2.48, 43.96], [-7.45, 0.8, 43.22], [-5.58, 2.5, 42.53], [-7.27, 0.81, 40.8], [-5.58, 2.5, 40.05], [-7.27, 0.81, 39.3], [-5.58, 2.5, 37.57], [-7.27, 0.81, 36.82], [-5.58, 2.5, 36.07], [-7.27, 0.81, 34.34], [-5.71, 2.38, 33.65], [-7.72, 0.81, 32.91], [-5.62, 2.33, 31.11], [-7.38, 0.97, 30.56], [-5.38, 2.32, 29.66], [-4.21, 0.73, 47.2], [-2.42, 2.49, 46.38], [-4.04, 0.87, 45.71], [-2.61, 2.48, 43.96], [-4.07, 0.8, 43.22], [-2.2, 2.5, 42.53], [-3.89, 0.81, 40.8], [-2.2, 2.5, 40.05], [-3.89, 0.81, 39.3], [-2.2, 2.5, 37.57], [-3.89, 0.81, 36.82], [-2.2, 2.5, 36.07], [-3.89, 0.81, 34.34], [-2.28, 2.56, 33.73], [-4.2, 0.51, 32.92], [-2.37, 2.49, 30.76], [-3.95, 0.71, 30.58], [-2.21, 1.93, 29.36]], "relaxed_positions_A": [[-2.78, 5.06, 6.56], [-3.54, 0.31, 6.92], [-3.54, 3.06, 6.92], [-2.96, 1.69, 7.62], [-1.37, 1.69, 7.82], [-1.48, 5.06, 8.25], [-5.13, 3.32, 8.69], [-5.13, 0.05, 8.69], [-3.66, 1.69, 9.13], [-3.8, 5.06, 9.65], [-2.18, 5.06, 9.78], [-1.53, 6.36, 10.51], [-1.53, 3.75, 10.51], [-2.5, 1.69, 11.08], [-5.02, 5.06, 11.78], [-4.04, 0.37, 12.41], [-4.04, 3.0, 12.41], [-4.71, 1.69, 13.15], [-1.26, 1.69, 13.19], [-1.03, 5.06, 13.79], [-2.54, 3.37, 14.23], [-2.54, 0.0, 14.23], [-4.05, 1.69, 14.67], [-3.81, 5.06, 15.27], [-0.37, 5.06, 15.31], [-1.03, 6.37, 16.05], [-1.03, 3.74, 16.05], [-0.05, 1.69, 16.68], [-2.59, 5.06, 17.37], [-3.56, 0.37, 18.0], [-3.56, 3.0, 18.0], [-2.9, 1.69, 18.74], [-1.28, 1.69, 18.78], [-1.51, 5.06, 19.38], [-5.07, 3.37, 19.82], [-5.07, 0.0, 19.82], [-3.56, 1.69, 20.25], [-3.8, 5.06, 20.86], [-2.17, 5.06, 20.9], [-1.51, 6.37, 21.64], [-1.51, 3.74, 21.64], [-2.48, 1.69, 22.27], [-4.98, 5.06, 22.95], [-4.03, 0.38, 23.58], [-4.02, 3.01, 23.62], [-4.68, 1.69, 24.33], [-1.28, 1.7, 24.38], [-0.99, 4.99, 25.02], [-2.53, 3.39, 25.52], [-2.52, 6.71, 25.45], [-4.03, 1.67, 25.86], [-3.91, 5.07, 26.21], [-0.32, 5.1, 26.53], [-0.91, 6.5, 27.12], [-0.88, 3.79, 27.35], [0.01, 1.69, 27.74], [-7.85, 5.06, 6.56], [-8.62, 0.31, 6.92], [-8.61, 3.06, 6.92], [-8.04, 1.69, 7.62], [-6.44, 1.69, 7.82], [-6.55, 5.06, 8.25], [-0.06, 3.32, 8.69], [-0.06, 0.05, 8.69], [-8.74, 1.69, 9.13], [-8.87, 5.06, 9.65], [-7.25, 5.06, 9.78], [-6.6, 6.36, 10.51], [-6.6, 3.75, 10.51], [-7.57, 1.69, 11.08], [-10.09, 5.06, 11.78], [-9.12, 0.37, 12.41], [-9.12, 3.0, 12.41], [-9.78, 1.69, 13.15], [-6.33, 1.69, 13.19], [-6.1, 5.06, 13.79], [-7.61, 3.37, 14.23], [-7.61, 0.0, 14.23], [-9.12, 1.69, 14.67], [-8.88, 5.06, 15.27], [-5.44, 5.06, 15.31], [-6.1, 6.37, 16.05], [-6.1, 3.74, 16.05], [-5.13, 1.69, 16.68], [-7.66, 5.06, 17.37], [-8.64, 0.37, 18.0], [-8.64, 3.0, 18.0], [-7.97, 1.69, 18.74], [-6.35, 1.69, 18.78], [-6.58, 5.06, 19.38], [0.0, 3.37, 19.82], [0.0, 0.0, 19.82], [-8.63, 1.69, 20.25], [-8.87, 5.06, 20.86], [-7.24, 5.06, 20.9], [-6.58, 6.37, 21.64], [-6.58, 3.74, 21.64], [-7.56, 1.69, 22.27], [-10.13, 5.05, 22.95], [-9.17, 0.37, 23.54], [-9.15, 2.99, 23.51], [-9.81, 1.69, 24.28], [-6.31, 1.69, 24.4], [-6.21, 5.07, 24.85], [-7.67, 3.4, 25.28], [-7.68, 6.72, 25.31], [-9.1, 1.71, 25.77], [-8.83, 5.06, 26.47], [-5.5, 5.07, 26.34], [-6.2, 6.36, 27.1], [-6.14, 3.74, 27.08], [-5.41, 1.66, 27.58], [-0.93, 4.24, 47.15], [-9.28, 6.0, 46.34], [-0.76, 4.38, 45.67], [-9.47, 5.99, 43.92], [-0.79, 4.31, 43.18], [-9.06, 6.01, 42.48], [-0.61, 4.33, 40.75], [-9.06, 6.01, 40.0], [-0.61, 4.33, 39.26], [-9.06, 6.01, 37.52], [-0.61, 4.33, 36.78], [-9.06, 6.01, 36.03], [-0.61, 4.33, 34.3], [-9.17, 5.69, 33.23], [-0.57, 3.89, 32.85], [-8.98, 6.09, 30.86], [-1.04, 4.2, 29.67], [-9.51, 6.01, 29.45], [-7.7, 4.24, 47.15], [-5.9, 6.0, 46.34], [-7.52, 4.38, 45.67], [-6.09, 5.99, 43.92], [-7.55, 4.31, 43.18], [-5.68, 6.01, 42.48], [-7.37, 4.33, 40.75], [-5.68, 6.01, 40.0], [-7.37, 4.33, 39.26], [-5.68, 6.01, 37.52], [-7.37, 4.33, 36.78], [-5.68, 6.01, 36.03], [-7.37, 4.33, 34.3], [-5.87, 5.9, 33.56], [-7.39, 4.0, 32.83], [-5.65, 6.07, 31.2], [-7.63, 4.81, 28.57], [-5.91, 6.03, 29.73], [-4.31, 4.24, 47.15], [-2.52, 6.0, 46.34], [-4.14, 4.38, 45.67], [-2.71, 5.99, 43.92], [-4.17, 4.31, 43.18], [-2.3, 6.01, 42.48], [-3.99, 4.33, 40.75], [-2.3, 6.01, 40.0], [-3.99, 4.33, 39.26], [-2.3, 6.01, 37.52], [-3.99, 4.33, 36.78], [-2.3, 6.01, 36.03], [-3.99, 4.33, 34.3], [-2.39, 5.79, 33.57], [-3.9, 3.89, 32.88], [-2.27, 5.79, 31.05], [-4.37, 4.25, 30.6], [-2.83, 5.65, 29.65], [-0.93, 0.87, 47.15], [-9.28, 2.63, 46.34], [-0.76, 1.01, 45.67], [-9.47, 2.62, 43.92], [-0.79, 0.94, 43.18], [-9.06, 2.64, 42.48], [-0.61, 0.95, 40.75], [-9.06, 2.64, 40.0], [-0.61, 0.95, 39.26], [-9.06, 2.64, 37.52], [-0.61, 0.95, 36.78], [-9.06, 2.64, 36.03], [-0.61, 0.95, 34.3], [-9.03, 2.53, 33.79], [-0.81, 0.6, 32.88], [-9.4, 2.41, 29.91], [-0.71, 0.73, 30.65], [-8.28, 2.51, 28.92], [-7.7, 0.87, 47.15], [-5.9, 2.63, 46.34], [-7.52, 1.01, 45.67], [-6.09, 2.62, 43.92], [-7.55, 0.94, 43.18], [-5.68, 2.64, 42.48], [-7.37, 0.95, 40.75], [-5.68, 2.64, 40.0], [-7.37, 0.95, 39.26], [-5.68, 2.64, 37.52], [-7.37, 0.95, 36.78], [-5.68, 2.64, 36.03], [-7.37, 0.95, 34.3], [-5.68, 2.54, 33.61], [-7.76, 0.74, 32.87], [-5.61, 2.36, 31.15], [-7.37, 1.02, 30.53], [-5.4, 2.37, 29.69], [-4.31, 0.87, 47.15], [-2.52, 2.63, 46.34], [-4.14, 1.01, 45.67], [-2.71, 2.62, 43.92], [-4.17, 0.94, 43.18], [-2.3, 2.64, 42.48], [-3.99, 0.95, 40.75], [-2.3, 2.64, 40.0], [-3.99, 0.95, 39.26], [-2.3, 2.64, 37.52], [-3.99, 0.95, 36.78], [-2.3, 2.64, 36.03], [-3.99, 0.95, 34.3], [-2.26, 2.46, 33.66], [-4.11, 0.5, 32.9], [-2.35, 2.57, 30.78], [-3.93, 0.77, 30.59], [-2.22, 1.98, 29.39]], "largest_force_eV_per_A": 0.031}, "notes_on_the_results": {"warnings": ["In the slab of CaO₂, the elements' potentials have shifted from the bulk's by amounts that differ by 0.38 eV, and their mean places its edges.", "The joined cell has rearranged, moving an atom of Ca in CaO₂ by 1.8 Å, and another search could end elsewhere.", "The crystals have begun to react or mix, and the values include that. These atoms have lost at least half of their shortest bonds to their own crystal, and are bonded to the other: 1 Ca of CaO₂ (from O to O).", "The comparison with measurements had no search of the whole zone, and took every spin–orbit shift from r²SCAN, so it doesn't test how the edges of CaO₂ are found here."]}, "run_times": ["structure search with the learned potential PET-MAD and D3 (220 atoms): 663 s on 16 vCPUs (AMD EPYC).", "r²SCAN+rVV10 potentials and edges of a bulk crystal in our DFT code, 2 runs (3 to 28 atoms): 4 to 15 s each on 16 vCPUs (AMD EPYC).", "HSE06 band edges of a bulk crystal in our DFT code (28 atoms): 21 s on 60 vCPUs (AMD EPYC).", "HSE06 band edges of a bulk crystal in our DFT code (3 atoms): 6 s on 16 vCPUs (AMD EPYC).", "r²SCAN+rVV10 relaxation of a slab in our DFT code, 3 runs (108 to 220 atoms): 148 to 1,585 s each on 16 vCPUs (Intel Xeon).", "r²SCAN+rVV10 single point of a slab in our DFT code, 3 runs (108 to 220 atoms): 52 to 258 s each on 16 vCPUs (Intel Xeon).", "HSE06 band edges of Ca₂SiO₄, at listed points and over the zone, in our DFT code (28 atoms): 24 s on 16 vCPUs (Intel Xeon).", "HSE06 band edges of CaO₂, at listed points and over the zone, in our DFT code (3 atoms): 11 s on 16 vCPUs (AMD EPYC)."]}